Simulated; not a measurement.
{"formula": "LaGdS3", "space_group": "Pnma", "property": "effective masses", "method": {"name": "r²SCAN without spin–orbit coupling or phonons, as the bare bands' conductivity masses, averaged over each edge's carriers at 300 K", "program": "The DFT code and BoltzTraP2 26.3.1", "known_error": "We have no test on magnets, whose masses depend strongly on the functional."}, "notes": ["A carrier's mass is the harmonic mean over directions.", "The distance to the next band is the least at one k-point, among the states within 0.1 eV of the edge.", "Spin–orbit coupling on its heavy atoms can change the masses markedly.", "The moments are held in their order, which a real crystal may have lost at 300 K. Another order, even of nearly the same energy, can halve or double a heavy mass.", "The remaining notes are on the crystal's structure and ground state.", "The gap in r²SCAN is typically 20 to 30% too narrow, by our tests.", "r²SCAN can choose the wrong magnetic order, or give one to a crystal that really has none."], "values": {"electron_mass_mₑ": 0.49, "electron_masses_by_direction_mₑ": {"along b": 0.46, "along c": 0.5, "along a": 0.52}, "electron_density_of_states_mass_mₑ": 0.48, "effective_density_of_conduction_states_at_300_K_per_cm3": 8.3e+18, "distance_to_the_next_conduction_band_of_its_spin_eV": 0.45, "hole_mass_mₑ": 1.3, "hole_masses_by_direction_mₑ": {"along b": 1.1, "along a": 1.2, "along c": 1.5}, "hole_density_of_states_mass_mₑ": 2.6, "effective_density_of_valence_states_at_300_K_per_cm3": 1.1e+20, "distance_to_the_next_valence_band_of_its_spin_eV": 0.0}, "structure": {"cell": {"a": 7.502, "b": 4.079, "c": 15.554}, "sites": [["La", "4c", 0.1432, 0.25, 0.2008], ["Gd", "4c", 0.2693, 0.25, 0.9562], ["S", "4c", 0.0127, 0.25, 0.3952], ["S", "4c", 0.1506, 0.25, 0.784], ["S", "4c", 0.3725, 0.25, 0.5615]], "relaxed_in": "r²SCAN", "starting_structure": "a guess, made by putting other elements into another crystal's structure, and relaxing or resizing it with learned potentials"}, "ground_state": {"method": "r²SCAN", "program": "dft", "energy_above_hull_meV_per_atom": 0, "magnetic_order": "antiferromagnetic"}, "notes_on_the_results": {"notes": ["The magnetic cell is twice as large as the crystal's primitive cell. That folds the bands, so the next band can be the same one, brought from another wavevector."]}, "run_times": {"this_property": ["r²SCAN single point with band energies, 11 runs (40 atoms, 40 k-points, spin-polarised): from 67 s (bands at 1 k-point) to 15 min (bands at 160 k-points) on 16 vCPUs (Intel Xeon), summing to 94 min.", "BoltzTraP2, band interpolation and Boltzmann transport (40 atoms, 20 bands, 542 irreducible k-points): 9 s on 4 vCPUs (AMD EPYC).", "Together these used 25 vCPU-hours."]}}